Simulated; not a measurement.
{"material": "amorphous As₁₆Sb₁₃S₅₉.₆Te₁₁.₄", "family": "chalcogenide glasses", "design": {"Ge": 0, "As": 16, "Sb": 13, "Si": 0, "Ga": 0, "chalcogens": {"S": 84, "Te": 16}}, "nominal_atomic_percent": {"As": 16, "Sb": 13, "S": 59.64, "Te": 11.36}, "method": "One small cell of this glass. Two learned potentials were used, both NEPs fitted to r²SCAN-D3. The second is the first, fitted further with 1,739 structures of Sb with S, Se or Te. The second quenched this cell from the melt, at the density of its own larger glasses. The first's quench, which is also among the runs, only gave the glass's own record its density. r²SCAN-D3 in the DFT code relaxed the atoms without spin, with the volume held, and HSE06 was run on the result. A gap lies between a cell's highest filled and lowest empty levels at Γ. The gap without tail states leaves about four orbitals per hundred atoms out of each band. The formation energy is from the elements' crystals, with no correction. The quench is many orders of magnitude faster than any real melt's, and the glass has no hydrogen or pores, so a deposited film may be denser or lighter. This composition may crystallise or unmix when it is really melted. The potentials' structures are approximate, which can leave the gaps a little too narrow, and the second's haven't been compared with measurements. No glass with Sb and without Ge was compared with measurements.", "check_against_measurements": "None of these values has been checked against measurements.", "atoms_in_the_cell": {"As": 12, "S": 47, "Sb": 10, "Te": 9}, "shows_crystalline_order": false, "formation_energy_ev_per_atom": -0.065, "r2scan_gap_ev": null, "r2scan_gap_without_tail_states_ev": 1.822, "hse06_gap_ev": null, "hse06_gap_without_tail_states_ev": 2.343, "relaxation": {"converged": true, "largest_force_left_ev_per_angstrom": 0.028}, "structure_from_the_learned_potential": {"cubic_cell_side_angstrom": 12.847, "positions_angstrom": {"As": [[1.968, 7.268, 9.514], [3.075, 10.812, 11.924], [1.412, 1.002, 12.238], [10.378, 11.385, 7.434], [0.403, 4.707, 7.424], [4.348, 5.468, 11.85], [2.848, 1.731, 4.294], [6.952, 4.072, 10.05], [9.062, 3.177, 1.474], [3.683, 7.664, 0.054], [4.962, 2.837, 7.699], [0.952, 8.533, 2.132]], "S": [[2.187, 8.379, 3.987], [6.713, 11.417, 4.854], [5.278, 7.757, 1.7], [1.816, 6.784, 0.966], [1.197, 11.429, 5.715], [4.402, 9.89, 10.302], [1.071, 5.486, 5.415], [3.535, 3.851, 0.365], [9.565, 9.57, 4.715], [10.875, 2.189, 2.346], [10.324, 5.382, 5.067], [10.817, 10.518, 1.735], [12.535, 7.045, 9.917], [5.684, 1.04, 1.961], [3.156, 11.662, 5.22], [8.399, 2.434, 10.597], [3.766, 0.472, 1.789], [2.038, 8.539, 7.651], [4.956, 6.28, 3.038], [7.36, 7.94, 9.103], [9.422, 0.233, 12.628], [0.896, 1.707, 3.186], [3.18, 0.038, 11.076], [9.881, 5.332, 1.232], [9.703, 8.959, 11.621], [1.172, 9.942, 10.985], [12.736, 0.672, 10.616], [0.357, 3.792, 0.057], [8.831, 8.755, 6.367], [6.574, 5.176, 12.07], [7.921, 11.686, 9.776], [10.061, 5.462, 12.036], [6.631, 1.35, 7.42], [3.731, 3.746, 3.862], [11.092, 10.868, 5.309], [6.896, 5.311, 6.101], [7.353, 10.465, 1.317], [11.817, 6.426, 8.124], [0.656, 12.175, 0.691], [12.027, 7.403, 2.971], [5.048, 2.859, 9.976], [1.918, 2.336, 6.362], [3.154, 1.433, 7.71], [11.486, 0.516, 7.721], [7.964, 3.438, 3.467], [11.662, 9.993, 8.577], [2.347, 5.268, 8.51]], "Sb": [[8.116, 5.865, 4.008], [12.009, 11.369, 11.71], [1.23, 10.837, 8.252], [0.109, 7.744, 5.299], [7.228, 0.453, 11.526], [12.708, 3.87, 2.54], [7.385, 9.606, 10.98], [9.183, 8.771, 1.179], [9.003, 12.166, 2.022], [5.364, 3.76, 1.996]], "Te": [[6.509, 10.146, 6.855], [9.804, 3.727, 6.734], [11.345, 3.507, 11.411], [4.423, 11.51, 8.521], [6.23, 0.948, 5.007], [3.414, 11.095, 2.862], [5.142, 6.909, 8.917], [4.922, 6.697, 6.098], [11.146, 1.592, 5.558]]}}, "structure_relaxed_by_dft": {"cubic_cell_side_angstrom": 12.847, "positions_angstrom": {"As": [[1.917, 7.364, 9.548], [3.252, 10.793, 11.716], [1.437, 0.961, 12.266], [10.381, 11.951, 7.48], [12.838, 4.776, 7.722], [4.031, 5.069, 11.732], [2.663, 1.667, 4.013], [6.712, 3.7, 9.906], [9.038, 3.366, 1.409], [3.929, 7.463, 12.653], [4.396, 3.003, 7.565], [1.35, 8.592, 2.278]], "S": [[2.26, 7.909, 4.241], [7.364, 12.075, 5.348], [5.647, 7.496, 1.341], [2.119, 6.867, 0.963], [1.092, 11.144, 5.271], [4.699, 10.208, 10.072], [0.347, 5.325, 5.555], [3.376, 3.669, 0.525], [9.553, 9.606, 5.209], [10.975, 2.368, 1.958], [9.811, 5.969, 5.998], [10.946, 10.622, 2.17], [12.566, 7.203, 10.121], [5.899, 0.492, 2.095], [3.14, 11.429, 5.182], [8.14, 1.979, 10.321], [4.284, 12.082, 1.765], [1.889, 8.444, 7.523], [5.088, 6.175, 2.788], [7.798, 7.522, 9.383], [9.493, 0.238, 12.78], [1.095, 1.885, 2.481], [3.418, 0.169, 11.358], [9.79, 5.425, 0.805], [9.861, 8.557, 12.136], [1.341, 10.092, 10.647], [0.05, 0.594, 10.468], [0.253, 4.223, 12.335], [8.584, 9.304, 6.906], [6.297, 4.896, 11.874], [8.378, 11.107, 10.092], [9.747, 5.206, 11.608], [6.188, 1.66, 7.229], [4.004, 3.528, 4.074], [10.839, 11.262, 5.342], [6.35, 5.083, 5.862], [7.516, 10.377, 1.558], [11.712, 6.708, 8.367], [0.7, 12.054, 0.622], [12.241, 7.508, 2.744], [4.645, 2.764, 9.832], [1.572, 2.389, 5.908], [2.666, 1.496, 7.386], [11.77, 0.866, 7.246], [8.354, 3.763, 3.576], [11.746, 10.494, 8.548], [1.99, 5.259, 8.734]], "Sb": [[7.98, 6.076, 4.345], [12.141, 11.336, 11.536], [1.309, 10.867, 7.881], [0.01, 7.745, 5.247], [7.362, 12.826, 11.576], [12.76, 4.048, 1.995], [7.596, 9.111, 11.311], [9.437, 8.761, 1.701], [9.02, 12.198, 2.172], [5.348, 3.744, 1.99]], "Te": [[6.133, 10.594, 6.8], [9.355, 3.962, 7.225], [11.223, 3.287, 11.227], [5.231, 12.399, 8.804], [5.951, 1.08, 4.679], [4.239, 10.251, 3.333], [5.481, 6.829, 9.047], [4.977, 6.997, 6.371], [10.408, 2.02, 5.59]]}}, "notes_on_the_results": {"why_null": "Values of r2scan_gap_ev and hse06_gap_ev that aren't known to be sound are left out."}, "run_times": ["the first learned potential's quench at 0.5 K/ps in LAMMPS, 4 melts to a run, 4 runs (399 to 401 atoms): 5,185 to 7,538 s each on 4 vCPUs (AMD EPYC, Intel Xeon).", "the second learned potential's quench at 0.5 K/ps in LAMMPS, 16 melts to a run: 8,903 s on 16 vCPUs (AMD EPYC).", "the second learned potential's quench of small cells in LAMMPS, 6 cells to a run: 144 s on 8 vCPUs (AMD EPYC).", "r²SCAN-D3 relaxation of the atoms in the DFT code, 6 cells to a run: 210 s on 16 vCPUs (AMD EPYC).", "HSE06 single point, 6 cells to a run: 264 s on 16 vCPUs (Intel Xeon).", "r²SCAN-D3 single point, 6 cells to a run: 74 s on 16 vCPUs (Intel Xeon)."]}